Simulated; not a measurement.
{"property": "nucleation of a metal on a surface: a small cluster, flat against heaped", "metal": "Bi", "atoms": 5, "substrate": "Rh(111)", "series": ["Bi clusters on Rh(111), by the number of atoms", "Clusters of 5 atoms on Rh(111), by the metal", "Clusters of 5 Bi atoms, by the substrate"], "slab": "The slab was cut from the bulk crystal, and its lowest 32 atoms are held. Its cell has 64 atoms.", "method": "Plane-wave PAW DFT, with a dipole correction, a 3×3 k-mesh and 0.15 eV of Gaussian smearing, from which the energies are extrapolated to none. PBEsol (cutoff 420 eV) chose the structures. r²SCAN+rVV10 (450 eV) and RPBE (420 eV) relaxed those again wherever they give a value, with no wider search. Each of these has its own lattice constant. In the DFT code each final energy had a search for lower electronic states with collinear spins, which doesn't try every magnetic order. There is no spin–orbit, zero-point or thermal term, and no vibrations were calculated. The free atom is in each method's lowest state, which needn't be the real atom's.", "search": "The learned potentials PET-MAD-S v1.6.0 and PET-OMat-S v1.0.0 (with D3) relaxed 220 random, grown and altered starts, and any that split or came within 4.3 Å of its periodic image was dropped. PBEsol at 420 eV on a 2×2 k-mesh shifted off Γ began to relax 6 of their low structures, and went on with 2, of which 2 had the full settings. A potential also chose some of the relaxations' steps, but every structure here ends on DFT's own forces (at most 0.06 eV/Å, or 0.08 in the other relaxed methods).", "definitions": "A cluster is heaped if an atom sits on top of others, or stands over 1.2 Å above one and clearly further from the slab, so an upright one counts. Any other is called flat, and can be tilted, puckered or even three-dimensional. Either may be a saddle. One under which a bond of the slab has parted counts apart, as reacted. Reactions, alloying and defects weren't searched for. But for their difference, the energies are of the lower of flat and heaped, and a positive binding is a gain.", "known_errors": "This method missed our own marks against measurements. In r²SCAN+rVV10, dimers' binding on metals had a median error of 47% (0.09 eV; always guessing the measured median gives 34%), too strong in 6 of 14, with the right sign in 10 of 11 changes over 0.1 eV. Lone atoms' binding, nearly all on metals, had a median error of 26% (0.53 eV; always guessing the measured median gives 15%), too strong in 21 of 26, with the right sign in 48 of 62 changes over 0.1 eV. Whether the flat cluster of six is the lower gave the observed wetting in 50 of 59 pairs, and wrongly said 'wets' in 9 and 'does not wet' in 0, while guessing that metals alone are wetted gets 50. No nitride, silica or passivated face was among these. A search of twice the effort from another seed, on 25 random pairs of this sort, ended over 0.1 eV lower for 8 of 129 structures and as much higher for 1 (by at most 1.2 eV, or 11% of that one's binding against free atoms). It found 6 forms that the first hadn't, and missed 3. With a denser mesh (and a metal one layer thicker) or a wider sheet, the binding per atom of 12 clusters of four against free atoms moved by at most 0.09 eV (2%). Heaped less flat moved by at most 0.11 eV (10% of its mean size), but for one case whose new search missed the lowest heap, by 2.0 eV.", "doubts": ["Some of these results are doubtful; see the notes after them."], "energies_eV": {"heaped less flat, for the whole cluster (positive if flat is lower)": {"PBEsol": 2.92, "r²SCAN+rVV10": 3.15, "RPBE": 2.55}, "binding per atom, against lone adatoms": {"PBEsol": -0.06, "r²SCAN+rVV10": -0.05, "RPBE": -0.09}, "binding of the last atom, against a lone adatom": {"PBEsol": -0.2, "r²SCAN+rVV10": -0.18, "RPBE": -0.25}, "binding per atom, against free atoms": {"PBEsol": 4.59, "r²SCAN+rVV10": 4.29, "RPBE": 3.55}, "binding against two clusters, of 3 and 2 atoms": {"PBEsol": -0.31}}, "agreement_on_the_sign": {"heaped less flat, for the whole cluster (positive if flat is lower)": "all 3 methods agree", "binding per atom, against lone adatoms": "all 3 methods agree"}, "structures_in_PBEsol": {"surface_cell_ang": [[10.69, 0.0], [5.35, 9.26]], "flat": {"shape": "planar", "raised_atoms": 0, "distances_between_neighbours_ang": [3.32, 3.39, 3.4, 3.41, 3.77], "each_atom's_nearest_in_the_slab_ang": ["Rh 2.61, Rh 2.64, Rh 2.87", "Rh 2.62, Rh 2.71, Rh 2.74", "Rh 2.61, Rh 2.71, Rh 2.79", "Rh 2.63, Rh 2.65, Rh 2.77", "Rh 2.62, Rh 2.71, Rh 2.75"], "heights_over_the_clean_slab's_highest_atom_but_H_ang": [2.23, 2.25, 2.25, 2.22, 2.25], "largest_move_of_a_slab_atom_but_H_ang": 0.14, "bader_charge_e": 1.79, "atoms'_Hirshfeld_moments_muB": [0.0, 0.0, 0.0, 0.0, 0.0], "moment_of_the_cell_muB": 0.0, "work_function_eV": 3.96, "binding_within_the_cluster_lifted_off_and_frozen_eV": 6.21, "binding_of_that_frozen_cluster_to_the_slab_eV": 16.74, "distance_to_its_periodic_image_ang": 4.8, "atoms_from_its_middle_ang": ["Bi -2.20 -0.24 -0.02", "Bi 2.06 -1.61 0.01", "Bi -0.89 -3.29 0.01", "Bi -1.00 3.34 -0.02", "Bi 2.04 1.80 0.01"], "nearest_slab_atoms_ang": ["Rh -0.79 -4.59 -2.24", "Rh -3.54 0.11 -2.23", "Rh 3.25 2.42 -2.23", "Rh 3.26 -2.24 -2.23", "Rh -0.79 4.76 -2.22", "Rh -0.78 0.10 -2.21", "Rh -2.18 2.39 -2.20", "Rh 0.52 2.42 -2.14", "Rh -2.18 -2.21 -2.11", "Rh 0.53 -2.24 -2.14", "Rh 1.88 0.09 -2.13"]}, "heaped": {"shape": "three-dimensional", "raised_atoms": 1, "distances_between_neighbours_ang": [3.14, 3.15, 3.15, 3.16, 3.3, 3.32, 3.63, 3.63], "each_atom's_nearest_in_the_slab_ang": ["Rh 2.62, Rh 2.76, Rh 2.78", "Rh 2.62, Rh 2.76, Rh 2.79", "Rh 2.62, Rh 2.76, Rh 2.79", "Rh 2.62, Rh 2.76, Rh 2.79", "Rh 4.30"], "heights_over_the_clean_slab's_highest_atom_but_H_ang": [2.29, 2.3, 2.3, 2.29, 4.27], "largest_move_of_a_slab_atom_but_H_ang": 0.2, "bader_charge_e": 1.45, "atoms'_Hirshfeld_moments_muB": [0.0, 0.0, 0.0, 0.0, 0.0], "moment_of_the_cell_muB": 0.0, "work_function_eV": 3.99, "binding_within_the_cluster_lifted_off_and_frozen_eV": 9.4, "binding_of_that_frozen_cluster_to_the_slab_eV": 10.64, "distance_to_its_periodic_image_ang": 6.0, "atoms_from_its_middle_ang": ["Bi 1.65 1.81 -0.40", "Bi 1.66 -1.82 -0.39", "Bi -1.66 -1.80 -0.39", "Bi -1.65 1.82 -0.40", "Bi 0.00 -0.01 1.58"], "nearest_slab_atoms_ang": ["Rh 2.74 -2.34 -2.72", "Rh -2.75 2.35 -2.72", "Rh 2.75 2.35 -2.72", "Rh -2.74 -2.34 -2.72", "Rh 0.00 -2.34 -2.53", "Rh 0.00 2.35 -2.55", "Rh 1.37 0.00 -2.49", "Rh -1.37 0.00 -2.49"]}}, "lone_adatom": {"binding_against_the_free_atom_eV": {"PBEsol": 4.65, "r²SCAN+rVV10": 4.34, "RPBE": 3.63}, "in_PBEsol": {"each_atom's_nearest_in_the_slab_ang": ["Rh 2.65, Rh 2.65, Rh 2.65"], "heights_over_the_clean_slab's_highest_atom_but_H_ang": [2.17], "largest_move_of_a_slab_atom_but_H_ang": 0.06, "bader_charge_e": 0.48, "atoms'_Hirshfeld_moments_muB": [0.0], "moment_of_the_cell_muB": 0.0, "work_function_eV": 4.81}}, "free_atom's_unpaired_electrons": {"PBEsol": 3.0, "r²SCAN+rVV10": 3.0, "RPBE": 3.0}, "clean_slab_in_PBEsol": {"work_function_eV": 5.29}, "other_runs": "Those of the lone adatom, the clean slab and the other references are in this pair's record of two atoms, and each smaller cluster's in its own.", "notes_on_the_results": {"doubts": ["With 4 and 5 Bi a learned potential gave a lower structure that came too near its periodic image, such as an endless chain, so a larger cell may hold a lower and longer shape.", "The program questioned the state or energy of the flat cluster of 4 in r²SCAN+rVV10 (unconfirmed_state), the flat cluster in r²SCAN+rVV10 (unconfirmed_state) and the heaped cluster in r²SCAN+rVV10 (lower_energy_magnetic_state).", "The clean slab is magnetic in r²SCAN+rVV10, which may be an artefact, and the energies there include whatever of that magnetism the metal quenches."]}, "run_times": ["search for a cluster's structures on the learned potential PET-MAD-S v1.6.0 (69 atoms): 761 s on 8 vCPUs (AMD EPYC).", "search for a cluster's structures on the learned potential PET-OMat-S v1.0.0 (69 atoms): 231 s on 8 vCPUs (Intel Xeon).", "PBEsol points of a first look at a cluster (first steps chosen on PET-MAD-S v1.6.0, corrected to them), in the DFT code, 3 runs (69 atoms): 17 to 25 s each on one H100.", "PBEsol points of a first look at a cluster (first steps chosen on PET-OMat-S v1.0.0, corrected to them), in the DFT code, 3 runs (69 atoms): 17 to 19 s each on one H100.", "PBEsol points that relax a cluster, with the search for lower states (first steps chosen on PET-MAD-S v1.6.0, corrected to them), in the DFT code, 2 runs (69 atoms): 43 to 44 s each on one H100.", "r²SCAN+rVV10 points that relax a cluster, with the search for lower states (first steps chosen on PET-MAD-S v1.6.0, corrected to them), in the DFT code, 2 runs (69 atoms): 60 to 90 s each on one H100.", "RPBE points that relax a cluster, with the search for lower states (first steps chosen on PET-MAD-S v1.6.0, corrected to them), in the DFT code, 2 runs (69 atoms): 31 s each on one H100.", "PBEsol single points of a cluster lifted off its slab, with the search for lower states, in the DFT code, 2 runs (5 atoms): 9 to 13 s each on one H100."]}